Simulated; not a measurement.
{"property": "energy of a planar fault", "host": "InAs", "host_structure": "zinc-blende", "fault": "antiphase boundary on (1 1 0)", "condition": "10×10²⁰ free electrons per cm³", "series": ["The antiphase boundary on (1 1 0) in zinc-blende InAs, by free carriers"], "definition": "The energy is the excess over the perfect crystal, for each unit of the fault's area. The two elements change places across the boundary, so that as built like atoms bond, as many of each. As it relaxed, its two sides moved 0.6 Å sideways from the ideal structure's. The carriers have a uniform background of opposite charge in place of dopants, in the neutral crystal's lattice. The smearing weakens their binding, and a deep level can draw only on the carriers of this short cell.", "method": "r²SCAN, with plane waves and PAW, in a periodic cell of 56 atoms with no vacuum, and two boundaries in its 61 Å. Its structure was searched for in the unstrained neutral crystal. The learned potential PET-MAD relaxed 4 shaken starts, and 4 in cells doubled in the plane. r²SCAN relaxed the ideal structure, the potential's lowest and a shake of the best, with the atoms and the cell's third vector free. No atom was added or removed. The best was then shaken and relaxed again with the free carriers, so a quite different form that this favours would be missed. The plane waves faded out smoothly about a cutoff of 390 eV, with Gaussian smearing of 0.1 eV, and energies are taken to zero width. It was relaxed on 12×9×1 k-points, and its energy is on 23×17×2. The DFT code's search for lower electronic states ran on each final structure, and included magnetic ones. HSE06, PBEsol and LDA repeated it as single points on r²SCAN's structures, at 300, 300 and 300 eV. The structures were scaled by 0.996 for PBEsol and 0.986 for LDA, which brings the pure host to that functional's own volume. HSE06 took the coarser mesh, and its energies add r²SCAN's change from that to the finer one. There is no spin–orbit coupling, and no vibration or temperature. Neighbours are listed out to 3.23 Å, or to 1.22 times the nearest one's distance if that is more.", "known_errors": "Boundaries of this sort haven't been checked against measurements. Cells half as long again moved 14 faults' energies by 1.2 mJ/m² (0.5%) on average, and at most by 9 (2.5%). A search with about three times the starts changed none of 19 boundaries drawn at random. The effect of strain or of carriers hasn't been checked against measurements.", "fault_energy_mJ_per_m2": {"r2SCAN": 413, "HSE06": 407, "PBEsol": 342, "LDA": 346}, "agreement": "The methods agree on the sign. They span 71, or 19% of their mean size.", "at_the_fault_r2SCAN": {"energy_for_each_cell_of_the_plane_meV": 680.0, "area_of_that_cell_ang2": 26.39, "on_the_coarser_mesh_mJ_per_m2": 414, "expansion_along_the_normal_ang": 0.058, "nearest_inequivalent_atoms": [{"element": "In", "height_ang": -5.46, "neighbours_ang": "1 As at 2.630, 3 As at 2.644", "bader_charge_e": 0.81}, {"element": "As", "height_ang": -5.4, "neighbours_ang": "3 In at 2.645, 1 In at 2.666", "bader_charge_e": -0.86}, {"element": "As", "height_ang": -3.31, "neighbours_ang": "1 In at 2.630, 2 In at 2.645, 1 In at 2.651", "bader_charge_e": -0.87}, {"element": "In", "height_ang": -3.23, "neighbours_ang": "2 As at 2.645, 1 As at 2.666, 1 As at 2.690", "bader_charge_e": 0.79}, {"element": "As", "height_ang": -1.1, "neighbours_ang": "1 As at 2.473, 2 In at 2.673, 1 In at 2.690", "bader_charge_e": -0.6}, {"element": "In", "height_ang": -1.03, "neighbours_ang": "1 As at 2.651, 2 As at 2.673, 1 In at 2.769", "bader_charge_e": 0.55}]}, "perfect_crystal_r2SCAN": {"space_group": "F-43m (216)", "unstrained_cell_to_which_the_indices_refer": {"a_ang": 6.109, "b_ang": 6.109, "c_ang": 6.109, "alpha": 90.0, "beta": 90.0, "gamma": 90.0}, "bulk_modulus_at_fixed_shape_and_sites_GPa": 57, "unstrained_gap_eV": 0.09, "atoms": [{"element": "In", "neighbours_ang": "4 As at 2.645", "bader_charge_e": 0.81}, {"element": "As", "neighbours_ang": "4 In at 2.645", "bader_charge_e": -0.86}]}, "structure_r2SCAN": {"space_group": "Pnnm (58)", "cell_ang": [[4.32, 0.0, 0.0], [0.0, 6.109, 0.0], [0.0, 0.0, 60.593]], "atoms_ang": ["In 2.159 3.364 1.022", "As -0.001 4.891 1.030", "In -0.001 0.308 3.194", "As 2.159 1.836 3.179", "In 2.159 3.365 5.336", "As -0.001 4.893 5.353", "In -0.001 0.305 7.528", "As 2.159 1.835 7.486", "In 2.159 3.366 9.639", "As -0.001 4.892 9.693", "In -0.001 0.326 11.868", "As 2.159 1.850 11.788", "In 2.159 3.214 14.061", "As -0.001 4.787 13.994", "As -0.001 -0.200 16.197", "In 2.159 1.373 16.130", "As 2.159 2.736 18.403", "In -0.001 4.261 18.323", "As -0.001 -0.306 20.498", "In 2.159 1.220 20.552", "As 2.159 2.751 22.705", "In -0.001 4.281 22.663", "As -0.001 -0.307 24.838", "In 2.159 1.221 24.855", "As 2.159 2.750 27.012", "In -0.001 4.278 26.997", "As -0.001 -0.305 29.161", "In 2.159 1.222 29.169", "As 2.159 2.750 31.327", "In -0.001 4.277 31.319", "As -0.001 -0.304 33.476", "In 2.159 1.224 33.490", "As 2.159 2.748 35.650", "In -0.001 4.276 35.632", "As -0.001 -0.303 37.782", "In 2.159 1.227 37.825", "As 2.159 2.749 39.989", "In -0.001 4.275 39.936", "As -0.001 -0.318 42.085", "In 2.159 1.206 42.164", "As 2.159 2.854 44.290", "In -0.001 4.427 44.358", "In -0.001 0.159 46.427", "As 2.159 1.732 46.494", "In 2.159 3.380 48.620", "As -0.001 4.904 48.699", "In -0.001 0.311 50.849", "As 2.159 1.838 50.795", "In 2.159 3.360 52.960", "As -0.001 4.889 53.002", "In -0.001 0.311 55.152", "As 2.159 1.838 55.134", "In 2.159 3.362 57.294", "As -0.001 4.891 57.309", "In -0.001 0.309 59.466", "As 2.159 1.837 59.457"]}, "notes_on_the_results": {"doubts": ["In HSE06 the DFT code warned of excitonic_instability. That is a numerical caution on a cell with little or no gap, and not a finding."]}, "run_times": ["r²SCAN relaxation of the perfect crystal, in the DFT code (2 atoms): 10 s on 8 vCPUs (AMD EPYC).", "a search of a boundary's structures on the learned potential PET-MAD (56 atoms): 46 s on 16 vCPUs (AMD EPYC).", "r²SCAN relaxation of a fault, with single points of it and of the perfect crystal, in the DFT code (56 atoms): 1,169 s on 16 vCPUs (AMD EPYC).", "r²SCAN relaxation of a fault under its strain or carriers, with single points of it and of the perfect crystal, in the DFT code, in which at least one calculation stopped for want of memory (56 atoms): 9,253 s on 16 vCPUs (Intel Xeon).", "HSE06 single points on r²SCAN's structures, in the DFT code (56 atoms): 713 s on 32 vCPUs (AMD EPYC).", "PBEsol search for the perfect crystal's volume, in the DFT code (2 atoms): 4 s on 8 vCPUs (AMD EPYC).", "PBEsol single points on r²SCAN's structures, in the DFT code (56 atoms): 1,607 s on 32 vCPUs (Intel Xeon).", "LDA search for the perfect crystal's volume, in the DFT code (2 atoms): 4 s on 8 vCPUs (AMD EPYC).", "LDA single points on r²SCAN's structures, in the DFT code (56 atoms): 1,004 s on 32 vCPUs (Intel Xeon)."]}